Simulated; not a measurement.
{"material": "P2₁/c SrNb₂O₆(101) on R-3m Ge₄As₂Te₇(0001)", "family": "junctions of semiconductors and insulators", "design": {"substrate": "Ge4As2Te7", "film": "SrNb2O6", "fit": 1}, "method": "One abrupt interface between two stoichiometric slabs in vacuum, at 0 K, with the film strained to the substrate. Indices are on the axes of each space group's standard setting. Each crystal was relaxed beforehand in r²SCAN+rVV10 in VASP. The learned potential PET-MAD ranked its faces and endings, and with D3 chose the arrangement, and but for magnetic metals and some other magnets set the film's thinning and inner displacements and each slab's far face, which DFT holds as they are. r²SCAN+rVV10 in our DFT code (PAW, 480 eV, dipole correction) relaxed up to 6 Å on each side of the interface, and the same atoms of each slab alone, for up to three pairs of endings. The values are those of the pair with the highest work of separation less the cost of its two cuts, which is the potential's less what the bare slabs gain in DFT. Band edges are those of the unstrained bulk crystals in HSE06, plus any spin–orbit shift, lined up by the atoms' potentials in each slab's middle, and followed to the interface along any field there. The spin–orbit shifts of Ge₄As₂Te₇ are HSE06's own, on that build. They're how far the whole zone's edges move, against the mean potential, when the coupling is turned on. The spin–orbit shifts of SrNb₂O₆ are from r²SCAN in VASP.", "check_against_measurements": {"summary": "The valence offsets were compared with published measurements on 103 pairs, whatever face was measured, and the conduction offsets on 40, many of them derived from measured gaps. They were 0.91 and 0.93 eV off (root mean square). Half of the valence offsets were within 0.38 eV, but 19 missed by over 1 eV, and the worst by 3.9 eV. Sorted afterwards, those with a face that is said to be made neutral by a partly filled plane, or with a warning of a field, did no better than predicting no change, and those with a gap of over 6 eV were about 1.2 eV off. The work and the dipole are unchecked. About a fifth of the library was added after this comparison: most of its magnets, ordered alloys and semimetals, every crystal of over 24 atoms, and those with Pr, Nd or a noble gas.", "properties": {"valence offset": {"bar": "missed, with a mean error in a change of 0.92 eV, against a bar of 0.35 and 1.76 for predicting no change", "least_change_taken_as_resolved": "0.95 eV"}, "conduction offset": {"bar": "missed, with a mean error in a change of 0.70 eV, against a bar of 0.35 and 1.42 for predicting no change", "least_change_taken_as_resolved": "0.95 eV"}}}, "known_limit": "Our DFT code often warns that a k-mesh, which is shifted off Γ, lacks the crystal's symmetry. For 107 bulk crystals with that warning, the HSE06 gaps were within 0.1 eV of VASP's. Its effect on the slabs is untested.", "warnings": ["Only those faces of SrNb₂O₆ that have small cells were tried, so it may have one of lower energy.", "Nothing tests how far the two crystals would react in time, or whether this interface could be grown. Other faces, endings or oxygen contents can give very different values."], "caution": "Some of these results are doubtful; see the notes after them.", "substrate": {"formula": "Ge4As2Te7", "space_group": "R-3m", "lattice_lengths_A": [4.142, 4.142, 70.963], "face": "(0001)", "cells_in_the_ending": 1, "outer_planes_before_relaxing": "Te, As at 1.5 Å", "on_the_relaxed_bare_face": "each element's outermost atom lies at a depth of 0.0 Å for Te, 1.5 Å for As and 5.0 Å for Ge", "hse06_gap_eV": 0.12, "r2scan_rvv10_gap_without_spin_orbit_coupling_eV": 0.11, "spin_orbit_coupling_included": true, "bare_ionisation_energy_eV": 4.47, "bare_electron_affinity_eV": 4.35}, "film": {"formula": "SrNb2O6", "space_group": "P2_1/c", "lattice_lengths_A": [7.688, 5.586, 11.003], "face": "(101)", "cells_in_the_ending": 1, "outer_planes_before_relaxing": "O, O₂ at 0.6 Å, Nb₂O₂ at 1.0 Å, SrO at 1.5 Å (the cut goes through a plane of O₂, and leaves it partly filled, with O)", "on_the_relaxed_bare_face": "each element's outermost atom lies at a depth of 0.0 Å for O, 1.1 Å for Sr and 1.3 Å for Nb", "note": "The lattice lengths are the unstrained crystal's, and the bare levels the strained film's.", "hse06_gap_eV": 4.51, "r2scan_rvv10_gap_without_spin_orbit_coupling_eV": 3.51, "spin_orbit_coupling_included": true, "bare_ionisation_energy_eV": 8.14, "bare_electron_affinity_eV": 3.63}, "fit": "2 cells of SrNb₂O₆(101) on 10 of Ge₄As₂Te₇(0001), with [010] along [41-50], in 148.6 Å² and 346 atoms; the film is strained by +2.6% and −3.7% in the plane and +0.9% along its normal", "values": {"valence_offset_eV": -3.52, "conduction_offset_eV": 0.87, "work_of_separation_J_per_m2": 0.29, "shortest_distance_across_A": 2.8, "interface_dipole_eV": 0.15, "alignment": "straddling (type I), with the lower conduction edge in Ge₄As₂Te₇ and the higher valence edge in Ge₄As₂Te₇"}, "standard_errors": {}, "definitions": {"valence_offset_eV": "The film's valence edge less the substrate's.", "conduction_offset_eV": "The film's conduction edge less the substrate's.", "work_of_separation_J_per_m2": "The energy to part the interface into two relaxed slabs, with the film still strained.", "shortest_distance_across_A": "The shortest distance between an atom of the substrate and one of the film.", "interface_dipole_eV": "How far joining raises the film's levels against the substrate's, from where a common vacuum level puts them."}, "search": ["the learned potential PET-MAD, with D3's dispersion, relaxed 32 placings, and has a work of separation of 0.31 J/m² for this one", "Ge₄As₂Te₇ ends, before relaxing and in one cell of its face, in Te, As at 1.5 Å", "SrNb₂O₆ ends, before relaxing and in one cell of its face, in O, O₂ at 0.6 Å, Nb₂O₂ at 1.0 Å, SrO at 1.5 Å (the cut goes through a plane of O₂, and leaves it partly filled, with O)"], "other_endings": [], "bonding": "shortest distance across 2.80 Å (O–Te, the film's atom first); contacts within 1.17 times their covalent radii and 0.7 Å of both atoms' shortest: Sr–Te 1.3 per nm² at 3.45–3.74 Å", "structure": {"cell_A": [[-2.071, 10.762, 0.0], [-12.427, -7.175, 0.0], [0.0, 0.0, 56.0]], "symbols": "Te As Te Ge Te Ge Te Ge Te Ge Te As Te Te As Te Ge Te Ge Te Ge Te Ge Te As Te Te As Te Ge Te Ge Te Ge Te Ge Te As Te Te As Te Ge Te Ge Te Ge Te Ge Te As Te Te As Te Ge Te Ge Te Ge Te Ge Te As Te Te As Te Ge Te Ge Te Ge Te Ge Te As Te Te As Te Ge Te Ge Te Ge Te Ge Te As Te Te As Te Ge Te Ge Te Ge Te Ge Te As Te Te As Te Ge Te Ge Te Ge Te Ge Te As Te Te As Te Ge Te Ge Te Ge Te Ge Te As Te O O O O Nb O Nb Sr O O Sr Nb O Nb O O O O O O O O Nb O Nb Sr O O Sr Nb O Nb O O O O O O O O Nb O Nb Sr O O Sr Nb O Nb O O O O O O O O Nb O Nb Sr O O Sr Nb O Nb O O O O O O O O Nb O Nb Sr O O Sr Nb O Nb O O O O O O O O Nb O Nb Sr O O Sr Nb O Nb O O O O O O O O Nb O Nb Sr O O Sr Nb O Nb O O O O O O O O Nb O Nb Sr O O Sr Nb O Nb O O O O O O O O Nb O Nb Sr O O Sr Nb O Nb O O O O O O O O Nb O Nb Sr O O Sr Nb O Nb O O O O O O O O Nb O Nb Sr O O Sr Nb O Nb O O O O O O O O Nb O Nb Sr O O Sr Nb O Nb O O O O", "substrate_atoms": 130, "positions_from_the_learned_potential_A": [[-6.21, -3.59, 7.09], [-10.35, -1.2, 8.62], [-8.28, -2.39, 10.46], [-10.36, -3.59, 12.12], [-10.36, -1.2, 13.92], [-8.28, -2.39, 15.63], [-10.36, -3.59, 17.39], [-10.36, -1.2, 19.15], [-8.28, -2.39, 20.87], [-8.28, -0.0, 22.66], [-10.35, -1.25, 24.28], [-8.28, -2.46, 26.16], [-12.43, 0.04, 27.72], [-8.28, 0.0, 7.09], [-12.43, 2.39, 8.62], [-10.35, 1.2, 10.46], [-12.43, 0.0, 12.12], [-12.43, 2.39, 13.92], [-10.36, 1.2, 15.63], [-12.43, -0.0, 17.39], [-12.43, 2.39, 19.15], [-10.36, 1.2, 20.87], [-10.36, 3.59, 22.66], [-12.45, 2.39, 24.37], [-10.32, 1.23, 26.22], [-0.02, 0.02, 27.72], [-4.14, 7.18, 7.09], [-6.21, -1.2, 8.62], [-6.21, 8.37, 10.46], [-6.21, -3.59, 12.12], [-6.21, -1.2, 13.92], [-4.14, -2.39, 15.63], [-8.28, 7.17, 17.39], [-6.21, -1.2, 19.15], [-6.21, 8.37, 20.87], [-4.14, -0.0, 22.66], [-6.24, -1.18, 24.33], [-6.19, 8.31, 26.23], [-8.15, 0.11, 27.66], [-4.14, 0.0, 7.09], [-8.28, 2.39, 8.62], [-6.21, 1.2, 10.46], [-8.28, 0.0, 12.12], [-8.28, 2.39, 13.92], [-6.21, 1.2, 15.63], [-8.28, 0.0, 17.39], [-8.28, 2.39, 19.15], [-6.21, 1.2, 20.87], [-6.21, 3.59, 22.66], [-8.31, 2.41, 24.27], [-6.2, 1.14, 26.14], [-10.41, 3.4, 27.77], [-6.21, 3.59, 7.09], [-10.35, 5.98, 8.62], [-8.28, 4.78, 10.46], [-10.36, 3.59, 12.12], [-8.28, -4.78, 13.92], [-8.28, 4.78, 15.63], [-10.36, 3.59, 17.39], [-10.36, 5.98, 19.15], [-8.28, 4.78, 20.87], [-8.28, 7.17, 22.66], [-8.3, -4.75, 24.33], [-8.21, 4.79, 26.19], [-10.4, -3.55, 27.75], [-12.43, -7.17, 7.09], [-4.14, 2.39, 8.62], [-2.07, 1.2, 10.46], [-4.14, 0.0, 12.12], [-4.14, 2.39, 13.92], [-2.07, 1.2, 15.63], [-4.14, 0.0, 17.39], [-4.14, 2.39, 19.15], [-2.07, 1.2, 20.87], [-2.07, 3.59, 22.66], [-4.1, 2.43, 24.26], [-2.03, 1.23, 26.15], [-6.22, 3.7, 27.7], [-2.07, 3.59, 7.09], [-6.21, 5.98, 8.62], [-4.14, 4.78, 10.46], [-6.21, 3.59, 12.12], [-6.21, 5.98, 13.92], [-4.14, 4.78, 15.63], [-6.21, 3.59, 17.39], [-6.21, 5.98, 19.15], [-4.14, 4.78, 20.87], [-4.14, 7.17, 22.66], [-6.25, 5.99, 24.37], [-4.15, 4.79, 26.22], [-8.31, 7.12, 27.7], [-10.35, 3.59, 7.09], [-12.43, -4.78, 8.62], [-12.42, 4.78, 10.46], [-12.43, -7.17, 12.12], [-12.43, -4.78, 13.92], [-10.36, -5.98, 15.63], [0.0, 0.0, 17.39], [-12.43, -4.78, 19.15], [-12.43, 4.78, 20.87], [-10.36, -3.59, 22.66], [-12.43, -4.79, 24.35], [-12.47, 4.73, 26.29], [-2.05, 3.6, 27.65], [-10.35, -3.59, 7.09], [-2.07, 5.98, 8.62], [-12.42, -2.39, 10.46], [-2.07, 3.59, 12.12], [-2.07, 5.98, 13.92], [-12.43, -2.39, 15.63], [-2.07, 3.59, 17.39], [-2.07, 5.98, 19.15], [-12.43, -2.39, 20.87], [-12.43, -0.0, 22.66], [-2.06, 6.0, 24.3], [-12.37, -2.37, 26.19], [-4.23, 7.12, 27.74], [-12.43, 0.0, 7.09], [-4.14, 9.57, 8.62], [-2.07, 8.37, 10.46], [-4.14, 7.17, 12.12], [-2.07, -1.2, 13.92], [-2.07, 8.37, 15.63], [-4.14, 7.17, 17.39], [-4.14, 9.57, 19.15], [-2.07, 8.37, 20.87], [-2.07, 10.76, 22.66], [-2.1, -1.2, 24.32], [-1.97, 8.38, 26.18], [-4.24, 0.07, 27.69], [-9.65, -4.91, 48.91], [-4.09, 2.64, 48.63], [-2.52, 9.87, 48.22], [-7.74, 1.16, 48.16], [-10.48, -5.68, 47.58], [-5.36, -0.43, 48.0], [-4.06, -1.79, 47.52], [-2.03, 1.11, 47.77], [-12.25, -4.97, 47.55], [-12.3, 3.17, 47.43], [-9.67, 2.43, 47.27], [-6.69, 0.52, 46.89], [-5.98, 2.39, 46.44], [-12.94, -3.17, 46.82], [-2.86, -0.82, 46.51], [-9.45, -5.06, 46.21], [-7.63, -0.98, 46.18], [-1.89, 2.72, 45.91], [-0.33, -0.16, 45.62], [-8.14, 1.4, 45.45], [-5.29, 0.24, 45.1], [-11.69, -3.78, 44.99], [-3.9, 9.32, 44.73], [-9.62, -1.96, 44.8], [-9.02, -0.07, 44.65], [-6.05, -2.06, 44.31], [-4.28, 2.8, 44.25], [-2.64, 0.26, 44.07], [-0.43, 1.5, 43.85], [-10.65, -3.07, 43.66], [-10.33, 0.75, 43.58], [-4.4, 0.87, 43.61], [-7.76, -0.46, 43.32], [-1.77, 3.7, 43.25], [-12.97, 3.6, 42.96], [-6.18, 1.73, 42.64], [-5.03, -0.55, 42.52], [-11.7, -4.22, 42.2], [-9.44, -2.52, 41.91], [-3.45, 1.64, 41.83], [-6.83, 0.28, 41.58], [-0.86, 0.44, 41.53], [-14.04, 2.43, 41.54], [-11.83, 5.09, 41.28], [-8.54, 0.95, 41.06], [-6.89, -1.63, 40.93], [-5.34, 3.19, 40.75], [-2.23, 1.21, 40.49], [-1.6, 3.13, 40.4], [-9.39, 2.69, 40.4], [-13.0, 3.16, 40.18], [-5.85, 0.76, 40.06], [-3.1, -0.31, 39.76], [-9.79, -3.97, 39.46], [-9.41, -1.44, 39.37], [-3.68, 2.08, 39.07], [-0.93, 1.01, 38.76], [-8.27, 2.2, 38.64], [-11.88, 2.66, 38.43], [-5.17, -1.36, 38.42], [-4.54, 0.55, 38.34], [-3.51, 9.34, 38.07], [-12.31, -3.78, 37.89], [-12.73, 4.41, 37.76], [-9.44, 0.26, 37.54], [-7.22, 2.92, 37.29], [-5.92, 1.33, 37.3], [-12.37, -5.69, 37.24], [-3.33, 0.13, 36.99], [-9.76, -2.88, 36.91], [-7.5, -1.19, 36.62], [-1.75, 2.32, 36.3], [-0.6, 0.04, 36.18], [-8.31, 1.76, 35.86], [-5.01, -1.93, 35.53], [-11.42, -4.95, 35.49], [-2.39, 0.9, 35.23], [-9.9, -0.77, 35.26], [-8.55, -2.34, 35.18], [-6.34, 0.28, 34.98], [-4.14, 1.54, 34.75], [-2.49, -1.03, 34.56], [-13.14, -3.37, 34.54], [-10.18, -5.33, 34.17], [-9.57, -3.45, 34.01], [-4.97, 3.23, 34.08], [-7.5, -1.62, 33.85], [-1.47, 1.49, 33.73], [-13.12, 3.94, 33.38], [-6.48, 1.94, 33.19], [-4.9, -0.9, 32.92], [-11.6, -4.45, 32.66], [-9.73, -0.35, 32.66], [-3.93, 2.6, 32.29], [-6.25, -2.16, 32.04], [-2.84, 10.1, 32.36], [-12.52, -5.95, 31.96], [-11.61, 2.9, 31.61], [-9.06, 2.19, 31.39], [-7.05, -0.39, 31.26], [-4.9, 0.73, 31.04], [-2.72, 3.55, 31.29], [-1.44, 2.13, 30.85], [-8.82, 0.3, 31.23], [-11.42, -6.54, 30.68], [-6.42, 2.66, 30.61], [-2.38, -1.06, 29.95], [-9.78, -0.54, 29.98], [-10.69, 0.47, 48.91], [-5.12, 8.02, 48.63], [-1.48, 4.49, 48.22], [-8.78, 6.54, 48.16], [-11.52, -0.3, 47.58], [-6.39, 4.95, 48.0], [-5.1, 3.59, 47.52], [-3.06, 6.5, 47.77], [-13.29, 0.41, 47.55], [-11.26, -2.21, 47.43], [-8.63, -2.95, 47.27], [-7.73, 5.9, 46.89], [-7.01, 7.77, 46.44], [-13.97, 2.21, 46.82], [-3.9, 4.56, 46.51], [-10.48, 0.32, 46.21], [-8.66, 4.41, 46.18], [-2.92, 8.1, 45.91], [-1.36, 5.22, 45.62], [-7.1, -3.98, 45.45], [-6.33, 5.62, 45.1], [-12.73, 1.6, 44.99], [-2.86, 3.94, 44.73], [-10.66, 3.42, 44.8], [-10.05, 5.31, 44.65], [-7.09, 3.32, 44.31], [-5.31, 8.18, 44.25], [-3.68, 5.64, 44.07], [-1.47, 6.88, 43.85], [-11.69, 2.32, 43.66], [-9.3, -4.63, 43.58], [-5.44, 6.25, 43.61], [-8.8, 4.92, 43.32], [-2.8, 9.08, 43.25], [-11.93, -1.78, 42.96], [-7.21, 7.11, 42.64], [-6.07, 4.83, 42.52], [-12.74, 1.17, 42.2], [-10.48, 2.86, 41.91], [-4.48, 7.02, 41.83], [-7.86, 5.67, 41.58], [-1.9, 5.82, 41.53], [-13.01, -2.95, 41.54], [-10.79, -0.29, 41.28], [-9.58, 6.33, 41.06], [-7.93, 3.75, 40.93], [-4.3, -2.19, 40.75], [-3.27, 6.59, 40.49], [-2.64, 8.51, 40.4], [-8.35, -2.69, 40.4], [-11.96, -2.23, 40.18], [-6.89, 6.14, 40.06], [-4.14, 5.08, 39.76], [-10.83, 1.41, 39.46], [-10.45, 3.94, 39.37], [-4.72, 7.46, 39.07], [-1.97, 6.39, 38.76], [-7.24, -3.18, 38.64], [-10.85, -2.72, 38.43], [-6.2, 4.02, 38.42], [-5.58, 5.94, 38.34], [-2.48, 3.96, 38.07], [-13.34, 1.6, 37.89], [-11.7, -0.97, 37.76], [-10.48, 5.64, 37.54], [-6.19, -2.46, 37.29], [-6.95, 6.71, 37.3], [-13.41, -0.31, 37.24], [-4.37, 5.51, 36.99], [-10.8, 2.5, 36.91], [-8.54, 4.19, 36.62], [-2.78, 7.7, 36.3], [-1.64, 5.42, 36.18], [-7.27, -3.63, 35.86], [-6.07, 3.48, 35.54], [-12.47, 0.44, 35.49], [-3.41, 6.28, 35.23], [-10.92, 4.62, 35.22], [-9.59, 3.04, 35.19], [-7.39, 5.67, 34.97], [-5.17, 6.9, 34.74], [-3.56, 4.36, 34.56], [-14.19, 2.04, 34.53], [-11.21, 0.05, 34.19], [-10.62, 1.93, 34.03], [-3.89, -2.17, 34.08], [-8.57, 3.76, 33.82], [-2.49, 6.89, 33.72], [-12.08, -1.45, 33.4], [-7.49, 7.31, 33.16], [-5.97, 4.44, 32.87], [-12.56, 0.9, 32.62], [-10.84, 5.06, 32.53], [-4.97, 7.98, 32.26], [-7.36, 3.18, 32.04], [-1.84, 4.67, 32.43], [-13.5, -0.64, 32.0], [-10.55, -2.51, 31.57], [-7.94, -3.11, 31.46], [-8.06, 4.96, 31.2], [-5.86, 6.07, 30.93], [-3.65, 8.84, 31.29], [-2.36, 7.5, 30.85], [-9.78, 5.78, 31.22], [-12.54, -1.34, 30.69], [-5.3, -2.57, 30.6], [-3.77, 4.58, 30.25], [-10.66, 5.31, 29.76]], "relaxed_positions_A": [[-6.21, -3.59, 7.09], [-10.35, -1.2, 8.62], [-8.28, -2.39, 10.46], [-10.36, -3.59, 12.12], [-10.36, -1.2, 13.92], [-8.28, -2.39, 15.63], [-10.36, -3.59, 17.39], [-10.36, -1.2, 19.15], [-8.28, -2.39, 20.87], [-8.28, 0.0, 22.66], [-10.36, -1.26, 24.32], [-8.27, -2.5, 26.16], [-12.38, 0.05, 27.73], [-8.28, 0.0, 7.09], [-12.43, 2.39, 8.62], [-10.35, 1.2, 10.46], [-12.43, 0.0, 12.12], [-12.43, 2.39, 13.92], [-10.36, 1.2, 15.63], [-12.43, 0.0, 17.39], [-12.43, 2.39, 19.15], [-10.36, 1.2, 20.87], [-10.36, 3.59, 22.66], [-12.45, 2.4, 24.4], [-10.28, 1.22, 26.23], [-0.01, -0.0, 27.73], [-4.14, 7.18, 7.09], [-6.21, -1.2, 8.62], [-6.21, 8.37, 10.46], [-6.21, -3.59, 12.12], [-6.21, -1.2, 13.92], [-4.14, -2.39, 15.63], [-8.28, 7.17, 17.39], [-6.21, -1.2, 19.15], [-6.21, 8.37, 20.87], [-4.14, 0.0, 22.66], [-6.24, -1.18, 24.36], [-6.15, 8.29, 26.25], [-8.15, 0.09, 27.67], [-4.14, 0.0, 7.09], [-8.28, 2.39, 8.62], [-6.21, 1.2, 10.46], [-8.28, 0.0, 12.12], [-8.28, 2.39, 13.92], [-6.21, 1.2, 15.63], [-8.28, 0.0, 17.39], [-8.28, 2.39, 19.15], [-6.21, 1.2, 20.87], [-6.21, 3.59, 22.66], [-8.32, 2.41, 24.28], [-6.2, 1.09, 26.13], [-10.37, 3.41, 27.76], [-6.21, 3.59, 7.09], [-10.35, 5.98, 8.62], [-8.28, 4.78, 10.46], [-10.36, 3.59, 12.12], [-8.28, -4.78, 13.92], [-8.28, 4.78, 15.63], [-10.36, 3.59, 17.39], [-10.36, 5.98, 19.15], [-8.28, 4.78, 20.87], [-8.28, 7.17, 22.66], [-8.3, -4.76, 24.36], [-8.17, 4.8, 26.19], [-10.37, -3.57, 27.76], [-12.43, -7.17, 7.09], [-4.14, 2.39, 8.62], [-2.07, 1.2, 10.46], [-4.14, 0.0, 12.12], [-4.14, 2.39, 13.92], [-2.07, 1.2, 15.63], [-4.14, 0.0, 17.39], [-4.14, 2.39, 19.15], [-2.07, 1.2, 20.87], [-2.07, 3.59, 22.66], [-4.1, 2.44, 24.3], [-1.98, 1.23, 26.16], [-6.19, 3.67, 27.72], [-2.07, 3.59, 7.09], [-6.21, 5.98, 8.62], [-4.14, 4.78, 10.46], [-6.21, 3.59, 12.12], [-6.21, 5.98, 13.92], [-4.14, 4.78, 15.63], [-6.21, 3.59, 17.39], [-6.21, 5.98, 19.15], [-4.14, 4.78, 20.87], [-4.14, 7.17, 22.66], [-6.24, 5.98, 24.4], [-4.14, 4.75, 26.27], [-8.3, 7.1, 27.71], [-10.35, 3.59, 7.09], [-12.43, -4.78, 8.62], [-12.42, 4.78, 10.46], [-12.43, -7.17, 12.12], [-12.43, -4.78, 13.92], [-10.36, -5.98, 15.63], [0.0, 0.0, 17.39], [-12.43, -4.78, 19.15], [-12.43, 4.78, 20.87], [-10.36, -3.59, 22.66], [-12.43, -4.79, 24.38], [-12.43, 4.69, 26.3], [-2.05, 3.56, 27.72], [-10.35, -3.59, 7.09], [-2.07, 5.98, 8.62], [-12.42, -2.39, 10.46], [-2.07, 3.59, 12.12], [-2.07, 5.98, 13.92], [-12.43, -2.39, 15.63], [-2.07, 3.59, 17.39], [-2.07, 5.98, 19.15], [-12.43, -2.39, 20.87], [-12.43, 0.0, 22.66], [-2.05, 6.01, 24.31], [-12.33, -2.37, 26.23], [-4.19, 7.16, 27.78], [-12.43, 0.0, 7.09], [-4.14, 9.57, 8.62], [-2.07, 8.37, 10.46], [-4.14, 7.17, 12.12], [-2.07, -1.2, 13.92], [-2.07, 8.37, 15.63], [-4.14, 7.17, 17.39], [-4.14, 9.57, 19.15], [-2.07, 8.37, 20.87], [-2.07, 10.76, 22.66], [-2.1, -1.2, 24.35], [-1.92, 8.38, 26.17], [-4.23, 0.04, 27.66], [-9.66, -4.92, 48.93], [-4.09, 2.63, 48.65], [-2.52, 9.86, 48.24], [-7.75, 1.15, 48.17], [-10.48, -5.69, 47.6], [-5.36, -0.44, 48.01], [-4.07, -1.8, 47.54], [-2.03, 1.11, 47.79], [-12.26, -4.98, 47.57], [-12.3, 3.16, 47.44], [-9.67, 2.42, 47.29], [-6.7, 0.51, 46.91], [-5.98, 2.38, 46.46], [-12.94, -3.18, 46.84], [-2.87, -0.83, 46.53], [-9.45, -5.07, 46.23], [-7.63, -0.98, 46.2], [-1.89, 2.71, 45.93], [-0.33, -0.17, 45.64], [-8.14, 1.39, 45.47], [-5.3, 0.23, 45.12], [-11.7, -3.79, 45.0], [-3.9, 9.31, 44.75], [-9.63, -1.97, 44.82], [-9.02, -0.08, 44.67], [-6.06, -2.07, 44.33], [-4.28, 2.79, 44.27], [-2.65, 0.25, 44.08], [-0.44, 1.49, 43.87], [-10.66, -3.07, 43.68], [-10.34, 0.74, 43.59], [-4.4, 0.86, 43.63], [-7.77, -0.47, 43.34], [-1.77, 3.69, 43.27], [-12.97, 3.59, 42.98], [-6.18, 1.72, 42.66], [-5.04, -0.56, 42.54], [-11.71, -4.22, 42.21], [-9.44, -2.53, 41.93], [-3.45, 1.63, 41.85], [-6.83, 0.28, 41.6], [-0.86, 0.43, 41.55], [-14.05, 2.43, 41.55], [-11.83, 5.08, 41.3], [-8.55, 0.94, 41.08], [-6.9, -1.64, 40.95], [-5.34, 3.18, 40.77], [-2.24, 1.2, 40.51], [-1.61, 3.12, 40.42], [-9.39, 2.68, 40.41], [-13.0, 3.15, 40.2], [-5.86, 0.75, 40.08], [-3.11, -0.31, 39.78], [-9.8, -3.98, 39.47], [-9.42, -1.45, 39.39], [-3.69, 2.07, 39.09], [-0.94, 1.0, 38.78], [-8.28, 2.19, 38.66], [-11.89, 2.65, 38.45], [-5.17, -1.37, 38.44], [-4.55, 0.55, 38.36], [-3.52, 9.33, 38.09], [-12.31, -3.79, 37.91], [-12.74, 4.4, 37.78], [-9.45, 0.25, 37.56], [-7.23, 2.91, 37.31], [-5.92, 1.32, 37.31], [-12.38, -5.7, 37.26], [-3.34, 0.12, 37.01], [-9.77, -2.89, 36.93], [-7.51, -1.2, 36.64], [-1.75, 2.31, 36.32], [-0.61, 0.03, 36.2], [-8.31, 1.75, 35.88], [-5.01, -1.92, 35.59], [-11.43, -4.95, 35.52], [-2.4, 0.89, 35.24], [-9.92, -0.78, 35.28], [-8.56, -2.34, 35.19], [-6.34, 0.28, 34.98], [-4.14, 1.53, 34.77], [-2.5, -1.03, 34.59], [-13.18, -3.38, 34.53], [-10.2, -5.35, 34.18], [-9.57, -3.46, 34.04], [-4.99, 3.23, 34.08], [-7.52, -1.6, 33.88], [-1.48, 1.48, 33.75], [-13.13, 3.91, 33.42], [-6.48, 1.97, 33.24], [-4.91, -0.9, 32.97], [-11.6, -4.47, 32.69], [-9.75, -0.33, 32.67], [-3.93, 2.61, 32.3], [-6.28, -2.15, 32.06], [-2.85, 10.09, 32.38], [-12.54, -5.96, 31.96], [-11.62, 2.88, 31.61], [-9.05, 2.19, 31.43], [-7.02, -0.38, 31.32], [-4.77, 0.65, 31.02], [-2.75, 3.56, 31.26], [-1.45, 2.13, 30.88], [-8.8, 0.28, 31.24], [-11.43, -6.57, 30.71], [-6.39, 2.61, 30.65], [-2.59, -0.85, 30.16], [-9.73, -0.58, 30.01], [-10.69, 0.46, 48.93], [-5.13, 8.01, 48.65], [-1.49, 4.48, 48.24], [-8.78, 6.53, 48.17], [-11.52, -0.31, 47.6], [-6.4, 4.94, 48.01], [-5.1, 3.58, 47.54], [-3.07, 6.49, 47.79], [-13.29, 0.4, 47.57], [-11.27, -2.22, 47.44], [-8.64, -2.96, 47.29], [-7.73, 5.89, 46.91], [-7.02, 7.76, 46.46], [-13.98, 2.2, 46.84], [-3.9, 4.55, 46.53], [-10.49, 0.31, 46.23], [-8.67, 4.4, 46.2], [-2.93, 8.09, 45.93], [-1.37, 5.21, 45.64], [-7.11, -3.99, 45.47], [-6.33, 5.61, 45.12], [-12.73, 1.6, 45.0], [-2.87, 3.93, 44.75], [-10.66, 3.41, 44.82], [-10.06, 5.3, 44.67], [-7.09, 3.31, 44.33], [-5.32, 8.17, 44.27], [-3.68, 5.63, 44.08], [-1.47, 6.87, 43.87], [-11.69, 2.31, 43.68], [-9.3, -4.64, 43.59], [-5.44, 6.24, 43.63], [-8.8, 4.91, 43.34], [-2.81, 9.07, 43.27], [-11.94, -1.79, 42.98], [-7.22, 7.1, 42.66], [-6.07, 4.82, 42.54], [-12.74, 1.16, 42.21], [-10.48, 2.85, 41.93], [-4.49, 7.01, 41.85], [-7.87, 5.66, 41.6], [-1.9, 5.81, 41.55], [-13.01, -2.96, 41.55], [-10.8, -0.3, 41.3], [-9.59, 6.32, 41.08], [-7.93, 3.74, 40.95], [-4.31, -2.2, 40.77], [-3.27, 6.58, 40.51], [-2.65, 8.5, 40.42], [-8.36, -2.7, 40.41], [-11.97, -2.23, 40.2], [-6.89, 6.14, 40.08], [-4.14, 5.07, 39.78], [-10.83, 1.41, 39.47], [-10.45, 3.93, 39.39], [-4.72, 7.45, 39.09], [-1.97, 6.38, 38.78], [-7.24, -3.19, 38.66], [-10.85, -2.73, 38.45], [-6.21, 4.01, 38.44], [-5.58, 5.93, 38.36], [-2.48, 3.95, 38.09], [-13.35, 1.59, 37.91], [-11.7, -0.98, 37.78], [-10.48, 5.63, 37.56], [-6.19, -2.47, 37.31], [-6.96, 6.7, 37.31], [-13.41, -0.32, 37.26], [-4.37, 5.5, 37.01], [-10.8, 2.49, 36.93], [-8.54, 4.18, 36.64], [-2.79, 7.69, 36.32], [-1.64, 5.41, 36.2], [-7.28, -3.63, 35.88], [-6.06, 3.48, 35.59], [-12.48, 0.43, 35.52], [-3.43, 6.26, 35.24], [-10.94, 4.61, 35.25], [-9.6, 3.04, 35.19], [-7.4, 5.66, 34.97], [-5.18, 6.89, 34.77], [-3.56, 4.36, 34.57], [-14.21, 2.02, 34.53], [-11.24, 0.02, 34.19], [-10.63, 1.92, 34.06], [-3.92, -2.17, 34.1], [-8.58, 3.76, 33.84], [-2.51, 6.87, 33.73], [-12.11, -1.47, 33.41], [-7.5, 7.34, 33.21], [-5.98, 4.46, 32.9], [-12.58, 0.89, 32.65], [-10.85, 5.06, 32.56], [-4.97, 7.99, 32.31], [-7.36, 3.17, 32.02], [-1.86, 4.69, 32.4], [-13.56, -0.61, 31.97], [-10.58, -2.51, 31.58], [-7.95, -3.11, 31.5], [-8.06, 4.94, 31.23], [-5.85, 6.07, 30.95], [-3.73, 8.89, 31.29], [-2.4, 7.54, 30.86], [-9.79, 5.76, 31.25], [-12.55, -1.32, 30.7], [-5.3, -2.57, 30.64], [-3.82, 4.62, 30.29], [-10.68, 5.28, 29.82]], "largest_force_eV_per_A": 0.058}, "notes_on_the_results": {"warnings": ["Spin–orbit coupling may close or invert Ge₄As₂Te₇'s gap, so its edges may be out by a few tenths of an eV.", "SrNb₂O₆'s bare levels, and so the dipole, are those of its partly filled plane, and may be far from a real surface's. So may the line-up, where the crystals hardly bond.", "The comparison with measurements had no search of the whole zone, and took every spin–orbit shift from r²SCAN, so it doesn't test how the edges of Ge₄As₂Te₇ are found here."]}, "run_times": ["structure search with the learned potential PET-MAD and D3 (346 atoms): 769 s on 16 vCPUs (Intel Xeon).", "r²SCAN+rVV10 potentials and edges of a bulk crystal in our DFT code, 2 runs (13 to 36 atoms): 8 to 17 s each on 16 vCPUs (AMD EPYC).", "HSE06 band edges of a bulk crystal in our DFT code (13 atoms): 43 s on 16 vCPUs (AMD EPYC).", "HSE06 band edges of a bulk crystal in our DFT code (36 atoms): 12 s on 60 vCPUs (AMD EPYC).", "r²SCAN+rVV10 relaxation of a slab in our DFT code (346 atoms): 1,594 s on 60 vCPUs (AMD EPYC).", "r²SCAN+rVV10 single point of a slab in our DFT code (346 atoms): 644 s on 60 vCPUs (Intel Xeon).", "r²SCAN+rVV10 relaxation of a slab in our DFT code, 2 runs (130 to 216 atoms): 279 to 359 s each on 16 vCPUs (Intel Xeon).", "r²SCAN+rVV10 single point of a slab in our DFT code, 2 runs (130 to 216 atoms): 142 to 155 s each on 16 vCPUs (Intel Xeon).", "HSE06 band edges of Ge₄As₂Te₇, at listed points and over the zone, in our DFT code (13 atoms): 103 s on 16 vCPUs (AMD EPYC).", "HSE06 band edges of Ge₄As₂Te₇ over the zone, without and with spin–orbit coupling, each started from r²SCAN, in our DFT code (13 atoms): 436 s on 16 vCPUs (Intel Xeon).", "HSE06 band edges of SrNb₂O₆, at listed points and over the zone, in our DFT code (36 atoms): 35 s on 16 vCPUs (AMD EPYC)."]}